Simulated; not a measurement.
{"formula": "CmPN3", "space_group": "P2_1", "property": "orbital make-up of the electronic states", "method": {"name": "r²SCAN, with Löwdin's projections of the states", "program": "our DFT code", "known_error": "In our tests on 61 crystals, our DFT code and VASP agreed within 0.05 eV on a centre and 1 point on a share nine times in ten, but another choice of orbitals often changes a share by 10 to 60% of itself, and typically moves a centre by 0.1 eV, or by 0.3 for an early metal's d and 0.7 for a metal's p."}, "notes": ["Our DFT code projects the states on free atoms' orbitals, made orthogonal by Löwdin's method, and our own script averages over energy, so counts and shares are approximate.", "A shell's centre is the mean energy of the middle 80% of its filled states, over all its element's atoms, and its marks are the means around their 10% and 90% points. Its count includes its share of the bonds, so a formally empty shell has one too.", "What a shell has below the lowest energy that is counted, as in the 2s bands of N, O and F, is left out, so its count can be short.", "Energies are from the Fermi level, and states are counted down to −12 eV. A shell may have gaps between its marks, so its centre is a mean and needn't be a level. Weight in a distant band can pull a mark far out, and the centre too.", "In reality the 5f states of Cm are much changed by spin–orbit coupling and by correlation, which are left out, so their figures are only a rough guide.", "Densities of states are of both spins, and are converged to about 5%, except beside narrow peaks and in dips. Those at the Fermi level are averaged over about 0.1 eV, so beside a steep edge they take in its tail.", "The rest of the states lies in shells that aren't named, such as most elements' outer s, or in no orbital, as between the atoms. Most metals' empty p shells aren't projected on, so their neighbours' counts and shares take in part of that weight.", "The d shell of Cm is wide enough to take in part of the neighbours' states, so its weight in the filled states and at the Fermi level can be too high.", "The remaining notes are on the crystal's structure and ground state.", "Nearly all the compounds of Cm from which the hull is built are copies of like elements' compounds, so a missing competing phase is likelier than usual.", "r²SCAN can choose the wrong magnetic order in a metal."], "caution": "The crystal's structure or ground state is in some doubt; see the notes after the results.", "structure": {"cell": {"a": 5.095, "b": 4.36, "c": 6.384, "beta": 111.2}, "sites": [["Cm", "2a", 0.1456, 0, 0.3201], ["P", "2a", 0.4028, 0.9457, 0.8441], ["N", "2a", 0.0846, 0.0537, 0.6962], ["N", "2a", 0.3574, 0.7082, 0.0316], ["N", "2a", 0.4856, 0.7825, 0.651]], "relaxed_in": "r²SCAN", "starting_structure": "a guess, made by putting other elements into another crystal's structure, with its cell estimated from like compounds, by learned potentials and a fit to DFT's volumes"}, "values": {"filled_shells": {"Cm 6d": {"electrons_per_atom": 1.4, "centre_eV": -3.21, "lower_mark_eV": -5.9, "upper_mark_eV": -1.0}, "Cm 5f": {"electrons_per_atom": 7.0, "centre_eV": -2.09, "lower_mark_eV": -2.9, "upper_mark_eV": -1.3}, "P 3p": {"electrons_per_atom": 1.3, "centre_eV": -5.94, "lower_mark_eV": -8.9, "upper_mark_eV": -3.0}, "N 2p": {"electrons_per_atom": 4.1, "centre_eV": -3.04, "lower_mark_eV": -6.7, "upper_mark_eV": -0.8}}, "states_at_the_fermi_level_per_eV_per_atom": 0.19, "mean_states_per_eV_per_atom_in_ranges_from_the_fermi_level": {"−1.5 to 0 eV": 0.59, "−0.3 to 0 eV": 0.3, "0 to 0.3 eV": 0.19, "0 to 1.5 eV": 0.13}, "shares_at_the_fermi_level_percent": {"N 2p": 68, "Cm 5f": 19, "Cm 6d": 6, "P 3p": 1, "the rest": 6}, "states_at_the_fermi_level_per_eV_per_atom_of_its_element": {"Cm 6d": 0.054, "Cm 5f": 0.18, "P 3p": 0.012, "N 2p": 0.21}}, "ground_state": {"method": "r²SCAN", "program": "our DFT code", "energy_above_hull_meV_per_atom": 116, "magnetic_order": "ferromagnetic"}, "notes_on_the_results": {"notes": ["Within 1.5 eV of the Fermi level the density of states, per eV and atom and averaged over about 0.1 eV, is highest (0.93) at −0.95 eV. Within 1.5 eV of the Fermi level it is lowest (0.000) at the upper end of that range.", "The remaining notes are on the crystal's structure and ground state.", "The crystal's relaxation began in space group C222_1 with 10 atoms in the primitive cell, and didn't keep that symmetry.", "Another structure of this formula, one built by analogy with a form of SmPN₃, in space group C2/c, lies 62 meV per atom below the crystal.", "The ground state's bands, in r²SCAN, touch or overlap only slightly, and that functional can close a real gap."]}, "run_times": {"this_property": ["Our DFT code, r²SCAN single point with density of states (40 atoms, 96 k-points, 630-point k-mesh for the density of states, spin-polarised): 20 min on 16 vCPUs (Intel Xeon)."]}}